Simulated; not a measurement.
{"formula": "LaNiAgGe2", "space_group": "I-4m2", "property": "Bader charges", "method": {"name": "r²SCAN, with Bader's analysis of the density", "program": "our DFT code", "known_error": "In our tests on over 100 crystals, our DFT code's and VASP's mean charges of an element differed by 0.01 e in the median, and by about 0.3 e at most, in perchlorates, where our DFT code's match a calculation with all the electrons."}, "notes": ["A Bader charge is not an oxidation state: in a salt it's usually smaller, and in an alloy it also counts how the atoms share the space.", "Our own script averages the atoms' charges, and gives any maximum of the density on a bond between two like atoms of a non-metal or metalloid to those atoms.", "Electrons between the atoms, as in an electride, count as an atom's unless the density has a maximum there."], "structure": {"cell": {"a": 4.306, "c": 10.298}, "sites": [["La", "2a", 0, 0, 0], ["Ni", "2c", 0, 0.5, 0.25], ["Ag", "2d", 0, 0.5, 0.75], ["Ge", "4e", 0, 0, 0.3774]], "relaxed_in": "r²SCAN", "starting_structure": "a guess, made by putting other elements into a known structure and scaling its cell"}, "values": {"mean_charges_e": {"La": 1.56, "Ni": -0.24, "Ag": -0.36, "Ge": -0.47}, "mean_basin_volumes_Å3": {"La": 21.9, "Ni": 15.4, "Ag": 18.8, "Ge": 19.7}}, "ground_state": {"method": "r²SCAN", "program": "our DFT code", "energy_above_hull_meV_per_atom": 125, "magnetic_order": "none"}, "run_times": {"this_property": ["Our DFT code, r²SCAN single point with Bader charges (5 atoms, 972 k-points): 25 s on 4 vCPUs (AMD EPYC)."]}}